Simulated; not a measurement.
{"property": "cleavage with guests", "host": "MoSi2", "host_structure": "C11b", "plane": "(0 0 1)", "guest": "F on Si sites", "coverage": "2.44 per nm², which is 1 in 4 of the plane's own cells", "series": ["The cleavage of C11b MoSi2 on (0 0 1), with guests on Si sites, 1 in 4 cells", "The cleavage of C11b MoSi2 on (0 0 1), with F on Si sites"], "definition": "The guests lie in an ordered sheet at the cut. The work of separation is the energy to part the crystal at a cut, per unit area, and so is the sum of the two new faces' energies. The rigid one moves the two sides apart with no atom relaxed, and the traction is its slope with the opening. The relaxed work's change for each guest is the guest's energy on the new face less that in the crystal, which is the segregation energy in Rice and Wang's theory of embrittlement. A negative one weakens the crystal. The number of guests is fixed, as in a fast fracture, and every cell is neutral. The relaxed work takes them from their lowest form in the crystal to their lowest on a face, and the rigid one parts the crystal as it has relaxed around them. The rigid values are those of one cut. The cut one layer further along, or one that leaves the guests on the other half, can be weaker. Other defects of the same atoms in the crystal, such as an interstitial guest beside a vacancy, weren't searched, and may be lower. The z axis is the plane's normal, so a slab's upper face is (0 0 1).", "method": "r²SCAN in VASP 6.6.1 (a patched build), on 36 sites that are 11.7 Å thick, in a cell of 6.40 × 6.40 Å, with about 12.5 Å of vacuum once they're apart. The learned potential PET-MAD ranked the plane's cuts, of which r²SCAN's lowest was taken, and searched the clean faces for a reconstruction in this cell. It then relaxed the guest from the faces' outermost Si sites, and from each sort of Si site in the crystal, in 22 relaxations. r²SCAN relaxed the lowest forms, and every value and structure here is DFT's. In the crystal the plane's lattice and the cell's lean were held, and its height relaxed on the coarser mesh, so the traction at no opening isn't quite zero. The guest was given no moment of its own in its relaxations. In the guest's relaxations, the host's own atoms were given moments only on a face whose clean form has some. Proposed forms in which a layer peels off were left out, since in a metastable crystal they begin another phase. So were clean faces on which the search's heat or hard shakes had put an atom on another element's site, or sunk one metal below another, which takes diffusion. The slab's middle, with 12 of its atoms, was held as in the crystal. The rest was relaxed on 16 k-points, and the energy is on 49 k-points, with Methfessel–Paxton smearing of 0.2 eV and, where its faces differ, a dipole correction. A relaxation had that only if the slab has a gap and its two vacuum levels differ by over 1 eV. The closed cell has the same points in the plane, and its cut was opened by lengthening its third vector, with fewer points along that as it opens, which can move the curve's tail by up to 3% of the work. All values are from plane waves to 600 eV and the PAW datasets Mo_sv_GW, Si and F_GW_new. Stresses were corrected for the basis's Pulay stress. Moments, parallel on each face, were tried on any d elements among the atoms that lose bonds. A magnetic state is given if it's over 4 meV lower, so where moments are just setting in, a traction can be too high by a few per cent of the peak. PBEsol, RPBE and r²SCAN+rVV10 repeated the key energies, and the traction at r²SCAN's peak, as single points on its structures, strained to their own lattices, but for r²SCAN+rVV10, which is on r²SCAN's. The other functionals had the starting moments of r²SCAN's magnetic states, and tried no others. Bader's charges are from critic2. Neighbours are listed out to 3.14 Å, or to 1.22 times the nearest one's distance if that is more, and gaps are those on the k-mesh. There is no spin–orbit coupling, zero-point motion or temperature.", "known_errors": "Values of this sort haven't been checked against measurements. In a few tests, a finer k-mesh, a thicker slab or single points in a second code, our DFT code, moved a guest's change in the relaxed work by about 0.01 eV, or under 1% of its cell's work. A harder search of 9 random cases moved none by over 0.01 eV. Those forms are included, but a face, or a guest on a site, may have a lower one too. The changes in the rigid work and the traction depend far more on the guest's form, and on how it lies to the cut: with N in AlN, two equally low forms give the first as 0.0 and −1.0 eV. ", "doubts": ["Some of these results are doubtful; see the notes after them."], "change_in_the_relaxed_work_eV_per_guest": {"r2SCAN": -3.23, "PBEsol": -3.14, "RPBE": -3.09, "r2SCAN+rVV10": -3.25}, "agreement_on_that_change": "The methods agree on the sign. They span 0.16 eV, or 5% of their mean size.", "change_in_the_relaxed_work_percent": {"r2SCAN": -25.6, "PBEsol": -23.4, "RPBE": -27.3, "r2SCAN+rVV10": -23.2}, "change_in_the_rigid_work_eV_per_guest": {"r2SCAN": -3.12, "PBEsol": -3.23, "RPBE": -3.11, "r2SCAN+rVV10": -3.13}, "change_in_the_peak_traction_percent": {"r2SCAN": -23.6, "PBEsol": -23.0, "RPBE": -25.3, "r2SCAN+rVV10": -22.7}, "agreement_on_the_traction's_change": "The methods agree on the sign. They span 2.6 percentage points, or 11% of their mean size.", "relaxed_work_of_separation_J_per_m2": {"with_guests": {"r2SCAN": 3.67, "PBEsol": 4.04, "RPBE": 3.16, "r2SCAN+rVV10": 4.21}, "clean": {"r2SCAN": 4.93, "PBEsol": 5.27, "RPBE": 4.35, "r2SCAN+rVV10": 5.48}}, "peak_traction_GPa": {"with_guests": {"r2SCAN": 27.0, "PBEsol": 27.6, "RPBE": 24.1, "r2SCAN+rVV10": 28.1}, "clean": {"r2SCAN": 35.4, "PBEsol": 35.8, "RPBE": 32.2, "r2SCAN+rVV10": 36.3}}, "cut": {"bonds_broken_in_the_cell": "8 Mo–Si of 2.62 Å, 16 Si–Si of 2.63 Å", "outermost_atoms": "4 Si on both faces", "gap_between_its_atomic_planes_ang": 1.33}, "perfect_crystal_r2SCAN": {"space_group": "I4/mmm (139)", "conventional_cell_to_which_the_indices_refer": {"a_ang": 3.202, "c_ang": 7.817}, "atoms": [{"element": "Si", "neighbours_ang": "1 Si at 2.575, 4 Mo at 2.605, 1 Mo at 2.621, 4 Si at 2.628", "bader_charge_e": -0.05}, {"element": "Mo", "neighbours_ang": "8 Si at 2.605, 2 Si at 2.621", "bader_charge_e": 0.09}]}, "guest_in_the_crystal_r2SCAN": {"distance_from_the_cut's_middle_ang": 0.21, "neighbours_ang": "1 Mo at 2.168, 4 Si at 2.509, 4 Mo at 2.921, 1 Si at 2.983", "bader_charge_e": -0.78, "expansion_along_the_normal_ang": 0.06, "starts_on_the_coarser_mesh": [{"start": "one of the search's", "ended": "as the one given"}], "structure": {"cell_ang": [[6.404, 0.0, 0.0], [0.0, 6.404, 0.0], [-1.601, -1.601, 11.782]], "atoms_ang": ["Si 0.059 0.059 0.657", "Mo 1.601 -1.602 1.951", "Si -0.019 -0.019 3.248", "Si 1.599 -1.599 4.587", "Mo 3.203 -3.201 5.891", "Si 1.607 -1.608 7.183", "Si 3.202 -3.202 8.571", "Mo 4.846 -4.846 9.787", "Si 0.059 3.143 0.656", "Mo 1.602 1.602 1.981", "Si -0.019 3.221 3.250", "Si 1.598 1.598 4.593", "Mo 3.202 0.000 5.864", "Si 1.608 1.608 7.183", "Si 3.202 0.000 8.509", "Mo 4.846 -1.558 9.786", "Si 3.202 0.000 11.101", "Si 3.143 0.059 0.656", "Mo 4.802 -1.602 1.940", "Si 3.221 -0.019 3.250", "Si 4.805 -1.599 4.583", "Mo 6.404 -3.202 5.864", "Si 4.797 -1.607 7.183", "Si 6.404 -3.202 8.509", "Mo 7.962 -4.846 9.787", "Si 6.404 -3.202 11.101", "Si 3.143 3.143 0.657", "Mo 4.802 1.601 1.951", "Si 3.221 3.221 3.251", "Si 4.805 1.599 4.587", "Mo 6.404 0.000 5.870", "Si 4.796 1.607 7.183", "Si 6.404 0.000 8.481", "Mo 7.962 -1.558 9.787", "Si 6.404 0.000 11.086", "F 4.802 -1.602 -0.228"]}}, "guest_on_a_face_r2SCAN": {"face": "upper", "height_over_the_host's_outermost_atom_ang": 0.24, "neighbours_ang": "2 Mo at 2.209, 1 Si at 2.599, 1 Si at 2.859", "bader_charge_e": -0.73, "work_function_eV": {"upper_face": 4.65, "lower_face": 4.59}, "starts_on_the_coarser_mesh": [{"start": "one of the search's", "ended": "as the one given"}], "structure": {"cell_ang": [[6.404, 0.0, 0.0], [0.0, 6.404, 0.0], [0.0, 0.0, 22.9]], "atoms_ang": ["Si 0.001 -0.003 6.357", "Mo 1.602 -1.601 7.576", "Si 0.001 0.002 8.845", "Si 1.602 -1.601 10.159", "Mo 3.203 -3.202 11.446", "Si 1.602 -1.601 12.734", "Si 3.203 -3.242 14.063", "Mo 4.839 -4.802 15.265", "Si 0.001 3.204 6.358", "Mo 1.602 1.601 7.571", "Si 0.001 3.200 8.844", "Si 1.602 1.601 10.159", "Mo 3.203 0.000 11.446", "Si 1.602 1.601 12.734", "Si 3.203 0.004 14.049", "Mo 4.762 -1.629 15.402", "Si 3.203 0.222 16.531", "Si 3.203 -0.002 6.357", "Mo 4.805 -1.601 7.576", "Si 3.203 0.001 8.845", "Si 4.804 -1.601 10.159", "Mo 6.405 -3.202 11.446", "Si 4.804 -1.601 12.734", "Si 6.405 -3.161 14.047", "Mo 7.972 -4.802 15.265", "Si 6.405 -3.278 16.546", "Si 3.203 3.203 6.355", "Mo 4.805 1.601 7.571", "Si 3.203 3.201 8.844", "Si 4.804 1.601 10.159", "Mo 6.405 0.000 11.446", "Si 4.804 1.601 12.734", "Si 6.405 0.037 14.008", "Mo 8.049 -1.629 15.402", "Si 6.405 -0.035 16.420", "F 3.203 -2.365 16.784"]}}, "clean_slab_r2SCAN": {"work_function_eV": 4.6, "largest_move_from_the_crystal's_sites_ang": 0.11}, "rigid_opening_with_guests_r2SCAN": {"columns": ["opening_ang", "energy_J_per_m2", "traction_GPa", "largest_moment_muB"], "rows": ["0 | 0.0 | -0.16 | –", "0.25 | 0.308 | 21.1 | –", "0.45 | 0.796 | 26.5 | –", "0.55 | 1.064 | 27.0 | –", "0.65 | 1.333 | 26.6 | –", "0.9 | 1.957 | 23.1 | –", "1.4 | 2.888 | 14.0 | –", "2.2 | 3.531 | 3.92 | 0.13", "apart | 3.82 | – | 0.16"]}, "rigid_opening_clean_r2SCAN": {"columns": ["opening_ang", "energy_J_per_m2", "traction_GPa"], "rows": ["0 | 0.0 | 0.0", "0.25 | 0.401 | 27.4", "0.45 | 1.034 | 34.5", "0.58 | 1.489 | 35.4", "0.65 | 1.736 | 35.1", "0.9 | 2.577 | 31.8", "1.4 | 3.857 | 18.7", "2.2 | 4.687 | 5.09", "apart | 5.039 | –"]}, "notes_on_the_results": {"doubts": ["From either of two starts, a single point for PBEsol's value kept under half the moments of the state that it repeats, so it may be another magnetic state's.", "The rigid cut was tried with the guest on either half, and that of the lower work is given."]}, "run_times": ["r²SCAN relaxation of the crystal, in VASP (3 atoms): 440 s on 16 vCPUs (AMD EPYC).", "a search of cuts and their faces on the learned potential PET-MAD (9 atoms): 59 s on 16 vCPUs (Intel Xeon).", "r²SCAN relaxation of a slab, in VASP (9 atoms): 159 s on 16 vCPUs (Intel Xeon).", "r²SCAN trial of moments, in VASP (9 atoms): 284 s on 16 vCPUs (AMD EPYC).", "r²SCAN relaxation of a slab, from a shake, in VASP (9 atoms): 330 s on 16 vCPUs (AMD EPYC).", "a search of faces in a wider cell on the learned potential PET-MAD (36 atoms): 459 s on 16 vCPUs (AMD EPYC).", "r²SCAN relaxation of a slab, in VASP, 2 runs (36 atoms): 299 to 1,993 s each on 32 vCPUs (AMD EPYC).", "r²SCAN trial of moments, in VASP (36 atoms): 1,728 s on 32 vCPUs (AMD EPYC).", "r²SCAN relaxation of a slab, from a shake, in VASP (36 atoms): 1,895 s on 32 vCPUs (AMD EPYC).", "a search of a guest's sites on the learned potential PET-MAD (36 atoms): 124 s on 16 vCPUs (Intel Xeon).", "r²SCAN single point of the closed cell, in VASP, 3 runs (36 atoms): 225 to 502 s each on 32 vCPUs (AMD EPYC, Intel Xeon).", "r²SCAN single point of a slab, in VASP, 5 runs (36 atoms): 482 to 2,821 s each on 32 vCPUs (AMD EPYC, Intel Xeon).", "r²SCAN single point of a partly opened cut, in VASP, 14 runs (36 atoms): 414 to 4,242 s each on 32 vCPUs (AMD EPYC, Intel Xeon).", "PBEsol relaxation of the crystal, in VASP (3 atoms): 74 s on 16 vCPUs (AMD EPYC).", "PBEsol single point of the closed cell, in VASP, 2 runs (36 atoms): 315 to 348 s each on 32 vCPUs (AMD EPYC, Intel Xeon).", "PBEsol single point of a slab, in VASP, 5 runs (36 atoms): 273 to 3,118 s each on 32 vCPUs (AMD EPYC, Intel Xeon).", "PBEsol single point of a partly opened cut, in VASP, 2 runs (36 atoms): 374 to 419 s each on 32 vCPUs (AMD EPYC).", "RPBE relaxation of the crystal, in VASP (3 atoms): 117 s on 16 vCPUs (AMD EPYC).", "RPBE single point of the closed cell, in VASP, 2 runs (36 atoms): 337 to 607 s each on 32 vCPUs (AMD EPYC).", "RPBE single point of a slab, in VASP, 5 runs (36 atoms): 384 to 1,741 s each on 32 vCPUs (AMD EPYC, Intel Xeon).", "RPBE single point of a partly opened cut, in VASP, 2 runs (36 atoms): 376 to 459 s each on 32 vCPUs (AMD EPYC, Intel Xeon).", "r²SCAN+rVV10 single point of the closed cell, in VASP, 2 runs (36 atoms): 371 to 876 s each on 32 vCPUs (AMD EPYC).", "r²SCAN+rVV10 single point of a slab, in VASP, 4 runs (36 atoms): 496 to 2,583 s each on 32 vCPUs (AMD EPYC, Intel Xeon).", "r²SCAN+rVV10 single point of a partly opened cut, in VASP, 2 runs (36 atoms): 942 to 1,231 s each on 32 vCPUs (AMD EPYC, Intel Xeon).", "r²SCAN relaxation of the crystal with its guest, in VASP (36 atoms): 1,794 s on 32 vCPUs (AMD EPYC)."]}